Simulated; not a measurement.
{"formula": "Fr2LaInCl6", "space_group": "Fm-3m", "property": "Bader charges", "method": {"name": "r²SCAN+rVV10, with Bader's analysis of the density", "program": "our DFT code", "known_error": "In our tests on over 100 crystals, our DFT code's and VASP's mean charges of an element differed by 0.01 e in the median, and by about 0.3 e at most, in perchlorates, where our DFT code's match a calculation with all the electrons."}, "notes": ["A Bader charge is not an oxidation state: in a salt it's usually smaller, and in an alloy it also counts how the atoms share the space.", "Our own script averages the atoms' charges, and gives any maximum of the density on a bond between two like atoms of a non-metal or metalloid to those atoms.", "The values leave out spin–orbit coupling.", "The remaining notes are on the crystal's structure and ground state.", "Nearly all the compounds of Fr from which the hull is built are copies of like elements' compounds, so a missing competing phase is likelier than usual.", "The gap of a halide in r²SCAN+rVV10 is typically 25 to 35% too narrow, by our tests."], "values": {"mean_charges_e": {"Fr": 0.91, "La": 2.08, "In": 0.81, "Cl": -0.78}, "mean_basin_volumes_Å3": {"Fr": 49.5, "La": 20.2, "In": 27.4, "Cl": 37.9}}, "structure": {"cell": {"a": 11.496}, "sites": [["Fr", "8c", 0.25, 0.25, 0.25], ["La", "4a", 0, 0, 0], ["In", "4b", 0.5, 0.5, 0.5], ["Cl", "24e", 0.24, 0, 0]], "relaxed_in": "r²SCAN+rVV10", "starting_structure": "a guess, made by putting other elements into a known structure and scaling its cell"}, "ground_state": {"method": "r²SCAN+rVV10", "program": "our DFT code", "energy_above_hull_meV_per_atom": 78, "magnetic_order": "none"}, "run_times": {"this_property": ["Our DFT code, r²SCAN+rVV10 single point with Bader charges (10 atoms, 5×5×5 k-mesh): 43 s on 4 vCPUs (Intel Xeon)."]}}